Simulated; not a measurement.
{"formula": "Cm2Sn2O7", "space_group": "Fd-3m", "property": "magnetic ordering temperature, exchange couplings and magnons", "method": {"name": "r²SCAN fit to collinear orders' energies, with a classical Monte Carlo", "program": "The DFT code and UppASD 6.0.2", "known_error": "Our tests had too few crystals with such spins to give its error."}, "notes": ["These values belong to the calculated collinear order, which may well not be the real one, and another order would have others.", "The couplings are from the energies of collinear orders, with the relaxed crystal held. 10 runs were made, in cells of up to 44 atoms. The k-meshes have 25 to 27 points.", "The Curie–Weiss temperature is much rougher than an ordering temperature, and can have the wrong sign where couplings compete.", "With the same couplings, quantum spins S would have mean-field and Curie–Weiss temperatures (S + 1)/S times as large as these classical ones.", "The remaining notes are on the crystal's structure and ground state.", "Nearly all the compounds of Cm from which the hull is built are copies of like elements' compounds, so a missing competing phase is likelier than usual.", "The gap in r²SCAN is typically 20 to 30% too narrow, by our tests.", "With spin–orbit coupling a gap in r²SCAN is usually too narrow, so it needn't be nearer the real one than the gap without.", "r²SCAN can choose the wrong magnetic order, or give one to a crystal that really has none."], "caution": "Some of these results are doubtful; see the notes after them.", "structure": {"origin_choice": 2, "cell": {"a": 10.583}, "sites": [["Cm", "16c", 0, 0, 0], ["Sn", "16d", 0.5, 0.5, 0.5], ["O", "8a", 0.125, 0.125, 0.125], ["O", "48f", 0.4169, 0.125, 0.125]], "relaxed_in": "r²SCAN", "starting_structure": "a guess, made by putting other elements into another crystal's structure, with its cell estimated from like compounds, by learned potentials and a fit to DFT's volumes"}, "values": {"neel_temperature_K": null}, "ground_state": {"method": "r²SCAN", "program": "dft", "energy_above_hull_meV_per_atom": 0, "magnetic_order": "antiferromagnetic"}, "notes_on_the_results": {"notes": ["Because of the f moments of Cm, none of the figures below is given as a value.", "They are fitted to E = −Σ J e·e over pairs of unit vectors, so a positive J favours parallel spins. There are 4 couplings, out to 7.5 Å, which take in those of longer bonds. The fit misses the energies by 0.02 meV per spin, where those energies span 18 meV per spin. The spins are Cm 7.0 μB, by the orders' net moments. Spin–orbit coupling is left out, and the functional describes the f moments of Cm badly, so what follows may be far from the truth.", "The chief couplings in meV, each with the first atom's number of such neighbours and how their spins lie: Cm–Cm −4.48 (6 at 3.74 Å, 67% opposed), −0.04 (12 at 6.48 Å, 67% opposed), −0.03 (6 at 7.48 Å, parallel), −0.02 (6 at 7.48 Å, parallel).", "All of one atom's couplings add up to: Cm +8.81 meV. In such a sum each counts as positive where it favours this order. In the model, parallel spins lie 18 meV per spin above this order, with the structure held.", "Cooled in UppASD, the model ends in a spiral or canted state, 0.07 meV per spin below this order. That gain is 1.6% of the cooled state's energy. In that state the Cm–Cm pairs at 3.74 Å that are opposed in this order have a mean cosine of −0.48, and the Cm–Cm pairs at 3.74 Å that are parallel in this order have a mean cosine of −0.05.", "In a classical Monte Carlo (UppASD) it is disordered even at a twenty-fifth of the 35 K of mean field, so no ordering temperature or magnons are given. The Curie–Weiss temperature is −107 K for these classical spins."]}, "run_times": {"this_property": ["r²SCAN single point, 3 runs (22 atoms, 3×3×3 k-mesh, spin-polarised): 48 to 69 s each on 4 vCPUs (Intel Xeon), summing to 3.0 min.", "r²SCAN single point, 7 runs (44 atoms, spin-polarised): from 43 s (3×3×3 k-mesh) to 77 s (25 k-points) on 16 vCPUs (Intel Xeon), summing to 6.6 min.", "UppASD, classical Heisenberg Monte Carlo temperature scan with the model's ground state (4 spins and 60 couplings per cell, supercells of some thousands of spins): 12 s on 16 vCPUs (AMD EPYC).", "Together these used 2.0 vCPU-hours."]}}